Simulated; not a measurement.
{"formula": "Zr3Mn2Pt", "space_group": "P4/mmm", "property": "magnetocrystalline anisotropy and orbital moments", "method": {"name": "r²SCAN with spin–orbit coupling, in the projected form, by second variation, summed by tetrahedra", "program": "dft", "known_error": "On 20 ferromagnetic metals in our tests, given their measured structures and orders, it had the measured easy direction for 16 and the anisotropy constant within a factor of two for 10, but another order can reverse its sign. r²SCAN has no unique form for spins that can tilt. On 60 random magnets with small cells, in the DFT code but with smearing, older PAW data and coarser k-meshes, the spin–orbit part in its multicollinear form, which we trust less, differed from the projected form's by a median of 21%, and had the other sign for 6. In the projected form, second variation came within 10% of self-consistent runs for 56 of the 58 of those that had both."}, "notes": ["With so heavy an element, second variation can be a third off a self-consistent result.", "The anisotropy is for 0 K, and includes the dipolar energy. We haven't tested the orbital moments against measurements.", "An element's sites are numbered as they come in the structure.", "The remaining notes are on the crystal's structure and ground state.", "r²SCAN can give a metal moments that are too large, or that the real one lacks, and can choose the wrong order.", "r²SCAN's large moments on Mn made several metals' volumes over 5% too large in our tests."], "structure": {"cell": {"a": 3.304, "c": 10.248}, "sites": [["Zr", "1a", 0, 0, 0], ["Zr", "2g", 0, 0, 0.3352], ["Mn", "2h", 0.5, 0.5, 0.1722], ["Pt", "1d", 0.5, 0.5, 0.5]], "relaxed_in": "r²SCAN", "starting_structure": "a guess, made by putting other elements into a known structure and scaling its cell"}, "values": {"anisotropy_constant_MJ_per_m3": 1.43, "anisotropy_energy_meV_per_magnetic_atom": 0.5, "easy_axis": "c", "direction_is_clear_of_the_k_point_error": true, "orbital_moments_μB": {"spins along c": {"Zr1": -0.029, "Zr2": -0.005}, "spins along a": {"Zr1": -0.023, "Zr2": -0.013}}}, "ground_state": {"method": "r²SCAN", "program": "dft", "energy_above_hull_meV_per_atom": 133, "magnetic_order": "antiferromagnetic"}, "notes_on_the_results": {"notes": ["In the calculated order, spins are parallel out to 6.61 Å, and opposed in all of the Mn–Mn pairs at 6.72 Å and in none at 7.39 Å. The real crystal's pattern can be another.", "Spin–orbit coupling is added to the collinear state by second variation. In r²SCAN the spin moments within atomic spheres are Zr1 ±0.66, Zr2 ±0.45, Mn ±3.50 μB. The magnetic atoms are taken to be those of Mn.", "The easy axis is c. Spins at right angles to it, along a, cost 0.50 meV per magnetic atom more, so K = 1.43 MJ/m³, to within about 0.13 from the k-points and how they are summed.", "In meV per magnetic atom, the energy along a less that along c is made of +0.48 from spin–orbit coupling in second variation with smearing, +0.09 from removing the smearing and −0.07 from the dipolar fields between the atoms (without a sample's shape). Half the change in each element's spin–orbit energy is Zr +0.05, Mn +0.05, Pt +0.33. That splits what two elements cause together equally between them, and would add up to the first part if second order were exact.", "Orbital moments are means over a site's atoms, projected on orthogonalised (Löwdin) atomic orbitals, in second variation, and positive where parallel to the atom's spin.", "The dipolar part is summed over the spin density of the run without spin–orbit coupling. It leaves out each atom's field on itself, taking an atom to be all the points that lie nearest to it.", "In its projected form, r²SCAN sees the spin density only along the direction that is being tested, so a tilt of the spins away from that direction has no exchange field.", "The finest k-mesh has 4,374 points. The directions' energies are summed on it by tetrahedra, which have no smearing but converge more slowly with the k-mesh. The density, the spin and orbital moments and the elements' shares have a Gaussian smearing of 0.1 eV. The PAW data and the cutoff, of 627 eV, are the defaults of the DFT code."]}, "run_times": {"this_property": ["r²SCAN single point (12 atoms, 162 k-points, spin-polarised): 52 s on 4 vCPUs (Intel Xeon).", "NumPy and SciPy, dipolar sum over the spin density: 15 s on 4 vCPUs (Intel Xeon).", "r²SCAN single point with force-theorem magnetic anisotropy, continued from the converged state, 3 runs (12 atoms, 162 k-points, spin-polarised): from 2.4 min to 16 min (4,374-point k-mesh for the non-self-consistent bands) on 4 vCPUs (Intel Xeon), summing to 26 min.", "Together these used 1.8 vCPU-hours."]}}